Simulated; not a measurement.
{"formula": "NiPtSb4", "space_group": "P2/m", "property": "plasma frequency and Fermi velocity", "method": {"name": "r²SCAN", "program": "The DFT code and BoltzTraP2 26.3.1", "known_error": "In our tests on 28 metals, its plasma frequencies missed the measured ones by 13% in the median and were mostly too high, most of all in the magnets Fe and FeSn, at 1.7 and 2.6 times the measured."}, "notes": ["BoltzTraP2 interpolated the bands from 416 irreducible k-points. The sums over the Fermi surface are at 300 K, without spin–orbit coupling. The plasma frequency is Drude's, unscreened. All electrons are taken to have one mean free path λ, which isn't calculated. Correlations that make electrons heavier are left out."], "caution": "The crystal's structure or ground state is in some doubt; see the notes after the results.", "values": {"plasma_frequency_eV": 3.87, "rms_fermi_velocity_1e5_m_per_s": 6.32, "resistivity_times_mean_free_path_1e-16_ohm_m2": 22.0, "lowest_plasma_frequency_eV": 3.24, "highest_plasma_frequency_eV": 4.37, "resistivity_times_mean_free_path_along_best_axis_1e-16_ohm_m2": 18.8, "resistivity_times_mean_free_path_along_worst_axis_1e-16_ohm_m2": 31.2}, "structure": {"cell": {"a": 5.286, "b": 3.986, "c": 6.414, "beta": 90.61}, "sites": [["Ni", "1a", 0, 0, 0], ["Pt", "1h", 0.5, 0.5, 0.5], ["Sb", "2m", 0.2061, 0, 0.3572], ["Sb", "2n", 0.2744, 0.5, 0.8722]], "relaxed_in": "r²SCAN", "starting_structure": "a guess, made by putting other elements into another crystal's structure, and relaxing or resizing it with learned potentials"}, "ground_state": {"method": "r²SCAN", "program": "dft", "energy_above_hull_meV_per_atom": 11, "magnetic_order": "none"}, "notes_on_the_results": {"notes": ["The plasma frequency is 4.37 eV along b, 3.91 at 6° from [10−1] and 3.24 at 17° from [101], with a root mean square of 3.87. On their own k-mesh, these sums have 0.32 states per eV and atom at the Fermi level.", "The resistivity times λ is 18.8 × 10⁻¹⁶ Ω m² along b, 19.6 at 4° from [10−1] and 31.2 at 15° from [101], with a harmonic mean of 22.0.", "The remaining notes are on the crystal's structure and ground state.", "Learned potentials relaxed some other structures of this formula and put them higher, and DFT didn't calculate them, so one may still be lower."]}, "run_times": {"this_property": ["r²SCAN single point with band energies (6 atoms, 320 k-points, bands at 162 k-points): 12 s on 4 vCPUs (AMD EPYC).", "r²SCAN single point with band energies, 2 runs (6 atoms, 320 k-points): 11 s (bands at 416 k-points) and 11 s (bands at 320 k-points) on 16 vCPUs (AMD EPYC).", "BoltzTraP2, band interpolation and Boltzmann transport, 2 runs (6 atoms): 5 s (5 bands, 162 irreducible k-points) and 7 s (6 bands, 416 irreducible k-points) on 4 vCPUs (AMD EPYC).", "Together these used 7.5 vCPU-minutes."]}}